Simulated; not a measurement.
{"material": "P6₃/mmc WS₂(0001) on P4₂/nmc HfO₂(101)", "family": "junctions of semiconductors and insulators", "design": {"substrate": "HfO2 P4_2/nmc", "film": "WS2", "fit": 1}, "method": "One abrupt interface between two stoichiometric slabs in vacuum, at 0 K, with the film strained to the substrate. Indices are on the axes of each space group's standard setting. Each crystal was relaxed beforehand in r²SCAN+rVV10 in VASP. The learned potential PET-MAD ranked its faces and endings, and with D3 chose the arrangement, and but for magnetic metals and some other magnets set the film's thinning and inner displacements and each slab's far face, which DFT holds as they are. r²SCAN+rVV10 in our DFT code (PAW, 480 eV, dipole correction) relaxed up to 6 Å on each side of the interface, and the same atoms of each slab alone, for up to three pairs of endings. The values are those of the pair with the highest work of separation less the cost of its two cuts, which is the potential's less what the bare slabs gain in DFT. Band edges are those of the unstrained bulk crystals in HSE06, plus any spin–orbit shift from r²SCAN in VASP, lined up by the atoms' potentials in each slab's middle, and followed to the interface along any field there.", "check_against_measurements": {"summary": "The valence offsets were compared with published measurements on 103 pairs, whatever face was measured, and the conduction offsets on 40, many of them derived from measured gaps. They were 0.91 and 0.93 eV off (root mean square). Half of the valence offsets were within 0.38 eV, but 19 missed by over 1 eV, and the worst by 3.9 eV. Sorted afterwards, those with a face that is said to be made neutral by a partly filled plane, or with a warning of a field, did no better than predicting no change, and those with a gap of over 6 eV were about 1.2 eV off. The work and the dipole are unchecked. About a fifth of the library was added after this comparison: most of its magnets, ordered alloys and semimetals, every crystal of over 24 atoms, and those with Pr, Nd or a noble gas.", "properties": {"valence offset": {"bar": "missed, with a mean error in a change of 0.92 eV, against a bar of 0.35 and 1.76 for predicting no change", "least_change_taken_as_resolved": "0.95 eV"}, "conduction offset": {"bar": "missed, with a mean error in a change of 0.70 eV, against a bar of 0.35 and 1.42 for predicting no change", "least_change_taken_as_resolved": "0.95 eV"}}}, "warnings": ["Nothing tests how far the two crystals would react in time, or whether this interface could be grown. Other faces, endings or oxygen contents can give very different values."], "substrate": {"formula": "HfO2", "space_group": "P4_2/nmc", "lattice_lengths_A": [3.564, 3.564, 5.152], "face": "(101)", "cells_in_the_ending": 1, "outer_planes_before_relaxing": "O₂, Hf₂ at 0.9 Å, O₂ at 1.6 Å, O₂ at 3.1 Å", "on_the_relaxed_bare_face": "each element's outermost atom lies at a depth of 0.0 Å for O and 0.8 Å for Hf", "hse06_gap_eV": 6.3, "r2scan_rvv10_gap_without_spin_orbit_coupling_eV": 5.16, "spin_orbit_coupling_included": true, "bare_ionisation_energy_eV": 8.32, "bare_electron_affinity_eV": 2.02}, "film": {"formula": "WS2", "space_group": "P6_3/mmc", "lattice_lengths_A": [3.167, 3.167, 12.419], "face": "(0001)", "cells_in_the_ending": 1, "outer_planes_before_relaxing": "S, W at 1.6 Å", "on_the_relaxed_bare_face": "each element's outermost atom lies at a depth of 0.0 Å for S and 1.6 Å for W", "note": "The lattice lengths are the unstrained crystal's, and the bare levels the strained film's.", "hse06_gap_eV": 1.5, "r2scan_rvv10_gap_without_spin_orbit_coupling_eV": 1.11, "spin_orbit_coupling_included": true, "bare_ionisation_energy_eV": 5.35, "bare_electron_affinity_eV": 3.85}, "fit": "8 cells of WS₂(0001) on 3 of HfO₂(101), with [11-20] along [10-1], in 67.0 Å² and 222 atoms; the film is strained by −1.1% and −2.5% in the plane and +1.5% along its normal", "values": {"valence_offset_eV": 2.89, "conduction_offset_eV": -1.91, "work_of_separation_J_per_m2": 0.36, "shortest_distance_across_A": 2.97, "interface_dipole_eV": -0.08, "alignment": "straddling (type I), with the lower conduction edge in WS₂ and the higher valence edge in WS₂"}, "standard_errors": {}, "definitions": {"valence_offset_eV": "The film's valence edge less the substrate's.", "conduction_offset_eV": "The film's conduction edge less the substrate's.", "work_of_separation_J_per_m2": "The energy to part the interface into two relaxed slabs, with the film still strained.", "shortest_distance_across_A": "The shortest distance between an atom of the substrate and one of the film.", "interface_dipole_eV": "How far joining raises the film's levels against the substrate's, from where a common vacuum level puts them."}, "search": ["the learned potential PET-MAD, with D3's dispersion, relaxed 32 placings, and has a work of separation of 0.39 J/m² for this one", "HfO₂ ends, before relaxing and in one cell of its face, in O₂, Hf₂ at 0.9 Å, O₂ at 1.6 Å, O₂ at 3.1 Å", "WS₂ ends, before relaxing and in one cell of its face, in S, W at 1.6 Å"], "other_endings": [], "bonding": "shortest distance across 2.97 Å (S–O, the film's atom first); contacts within 1.17 times their covalent radii and 0.7 Å of both atoms' shortest: none", "structure": {"cell_A": [[0.0, 6.265, 0.0], [-10.693, 0.0, 0.0], [0.0, 0.0, 57.6]], "symbols": "O O Hf Hf O O O O Hf Hf O O O O Hf Hf O O O O Hf Hf O O O O Hf Hf O O O O Hf Hf O O O O Hf Hf O O O O Hf Hf O O O O Hf Hf O O O O Hf Hf O O O O Hf Hf O O O O Hf Hf O O O O Hf Hf O O O O Hf Hf O O O O Hf Hf O O O O Hf Hf O O O O Hf Hf O O O O Hf Hf O O O O Hf Hf O O O O Hf Hf O O O O Hf Hf O O S W S S W S S W S S W S S W S S W S S W S S W S S W S S W S S W S S W S S W S S W S S W S S W S S W S S W S S W S S W S S W S S W S S W S S W S S W S S W S S W S S W S S W S S W S S W S S W S", "substrate_atoms": 126, "positions_from_the_learned_potential_A": [[-5.36, 5.68, 6.85], [-7.13, 2.24, 7.06], [-7.12, 4.52, 7.78], [-5.35, 1.3, 7.69], [-5.34, 3.64, 8.37], [-7.13, 0.11, 8.61], [-5.35, 1.51, 9.76], [-7.13, 4.26, 10.02], [-7.13, 0.28, 10.66], [-5.35, 3.38, 10.61], [-5.35, 5.68, 11.24], [-7.13, 2.15, 11.51], [-5.35, 3.57, 12.7], [-7.13, 0.02, 12.98], [-7.13, 2.3, 13.57], [-5.35, 5.43, 13.57], [-5.35, 1.45, 14.16], [-7.13, 4.17, 14.45], [-5.35, 5.59, 15.63], [-7.13, 2.05, 15.91], [-7.13, 4.33, 16.5], [-5.35, 1.2, 16.5], [-5.35, 3.47, 17.1], [-7.13, 6.2, 17.38], [-5.35, 1.36, 18.56], [-7.13, 4.08, 18.84], [-7.13, 0.09, 19.44], [-5.35, 3.22, 19.44], [-5.35, 5.5, 20.03], [-7.13, 1.96, 20.31], [-5.34, 3.38, 21.5], [-7.13, 6.12, 21.78], [-7.13, 2.13, 22.39], [-5.34, 5.24, 22.37], [-5.34, 1.28, 23.01], [-7.12, 4.0, 23.26], [-5.38, 5.43, 24.43], [-7.12, 1.88, 24.69], [-7.15, 4.19, 25.32], [-5.29, 1.06, 25.21], [-5.32, 3.28, 25.93], [-7.28, 6.04, 26.16], [-1.8, 5.68, 6.85], [-3.56, 2.24, 7.06], [-3.55, 4.52, 7.78], [-1.79, 1.3, 7.69], [-1.78, 3.64, 8.37], [-3.57, 0.11, 8.61], [-1.79, 1.51, 9.76], [-3.56, 4.26, 10.02], [-3.56, 0.28, 10.66], [-1.78, 3.38, 10.61], [-1.78, 5.68, 11.24], [-3.56, 2.15, 11.51], [-1.78, 3.57, 12.7], [-3.56, 0.02, 12.98], [-3.56, 2.3, 13.57], [-1.78, 5.43, 13.57], [-1.78, 1.45, 14.16], [-3.56, 4.17, 14.45], [-1.78, 5.59, 15.63], [-3.56, 2.05, 15.91], [-3.56, 4.33, 16.5], [-1.78, 1.2, 16.5], [-1.78, 3.47, 17.1], [-3.56, 6.2, 17.38], [-1.78, 1.36, 18.56], [-3.56, 4.08, 18.84], [-3.56, 0.09, 19.44], [-1.78, 3.22, 19.44], [-1.78, 5.5, 20.03], [-3.56, 1.96, 20.31], [-1.81, 3.37, 21.5], [-3.57, 6.13, 21.79], [-3.55, 2.15, 22.38], [-1.78, 5.25, 22.35], [-1.77, 1.27, 23.0], [-3.59, 4.04, 23.25], [-1.79, 5.42, 24.4], [-3.55, 1.9, 24.62], [-3.56, 4.25, 25.31], [-1.76, 1.01, 25.22], [-1.81, 3.29, 25.92], [-3.57, 6.16, 26.12], [-8.93, 5.68, 6.85], [-10.69, 2.24, 7.06], [-10.68, 4.52, 7.78], [-8.92, 1.3, 7.69], [-8.91, 3.64, 8.37], [-0.01, 0.11, 8.61], [-8.91, 1.51, 9.76], [-10.69, 4.26, 10.02], [-10.69, 0.28, 10.66], [-8.91, 3.38, 10.61], [-8.91, 5.68, 11.24], [-10.69, 2.15, 11.51], [-8.91, 3.57, 12.7], [0.0, 0.02, 12.98], [0.0, 2.3, 13.57], [-8.91, 5.43, 13.57], [-8.91, 1.45, 14.16], [0.0, 4.17, 14.45], [-8.91, 5.59, 15.63], [0.0, 2.05, 15.91], [0.0, 4.33, 16.5], [-8.91, 1.2, 16.5], [-8.91, 3.47, 17.1], [0.0, 6.2, 17.38], [-8.91, 1.36, 18.56], [0.0, 4.08, 18.84], [0.0, 0.09, 19.44], [-8.91, 3.22, 19.44], [-8.91, 5.5, 20.03], [0.0, 1.96, 20.31], [-8.91, 3.37, 21.51], [-10.69, 6.12, 21.77], [-10.68, 2.13, 22.39], [-8.91, 5.24, 22.33], [-8.9, 1.26, 23.02], [-0.04, 4.0, 23.23], [-8.95, 5.37, 24.36], [-10.68, 1.9, 24.68], [-10.69, 4.19, 25.29], [-8.9, 0.94, 25.26], [-8.92, 3.29, 25.96], [-10.68, 6.08, 26.13], [-9.95, 0.3, 50.75], [-9.06, 4.99, 49.17], [-9.95, 0.3, 47.59], [-9.07, 5.0, 44.53], [-9.96, 0.3, 42.95], [-9.07, 5.0, 41.37], [-9.97, 0.3, 38.22], [-9.08, 5.0, 36.64], [-9.97, 0.3, 35.06], [-9.08, 5.01, 31.99], [-9.97, 0.31, 30.41], [-9.07, 5.01, 28.84], [-7.28, 4.99, 50.75], [-6.39, 3.43, 49.17], [-7.27, 4.99, 47.59], [-6.4, 3.43, 44.53], [-7.29, 5.0, 42.95], [-6.4, 3.43, 41.37], [-7.29, 5.0, 38.22], [-6.41, 3.44, 36.64], [-7.29, 5.0, 35.06], [-6.41, 3.45, 32.0], [-7.29, 5.02, 30.42], [-6.41, 3.45, 28.84], [-9.95, 3.43, 50.75], [-9.06, 1.86, 49.17], [-9.95, 3.43, 47.59], [-9.07, 1.86, 44.53], [-9.96, 3.43, 42.95], [-9.07, 1.86, 41.37], [-9.97, 3.44, 38.22], [-9.08, 1.87, 36.64], [-9.97, 3.44, 35.06], [-9.08, 1.87, 32.0], [-9.95, 3.44, 30.42], [-9.07, 1.86, 28.83], [-7.28, 1.86, 50.75], [-6.39, 0.29, 49.17], [-7.27, 1.86, 47.59], [-6.4, 0.3, 44.53], [-7.29, 1.86, 42.95], [-6.4, 0.3, 41.37], [-7.29, 1.87, 38.22], [-6.41, 0.3, 36.64], [-7.29, 1.87, 35.06], [-6.4, 0.31, 32.0], [-7.29, 1.88, 30.42], [-6.38, 0.32, 28.85], [-4.6, 0.3, 50.75], [-3.72, 4.99, 49.17], [-4.6, 0.3, 47.59], [-3.73, 5.0, 44.53], [-4.61, 0.3, 42.95], [-3.73, 5.0, 41.37], [-4.62, 0.3, 38.22], [-3.73, 5.0, 36.64], [-4.62, 0.3, 35.06], [-3.73, 5.01, 32.01], [-4.6, 0.31, 30.42], [-3.73, 4.99, 28.85], [-1.93, 4.99, 50.75], [-1.04, 3.43, 49.17], [-1.93, 4.99, 47.59], [-1.05, 3.43, 44.53], [-1.94, 5.0, 42.95], [-1.05, 3.43, 41.37], [-1.95, 5.0, 38.22], [-1.06, 3.44, 36.64], [-1.95, 5.0, 35.06], [-1.05, 3.45, 32.0], [-1.94, 5.01, 30.43], [-1.04, 3.45, 28.85], [-4.6, 3.43, 50.75], [-3.72, 1.86, 49.17], [-4.6, 3.43, 47.59], [-3.73, 1.86, 44.53], [-4.61, 3.43, 42.95], [-3.73, 1.86, 41.37], [-4.62, 3.44, 38.22], [-3.73, 1.87, 36.64], [-4.62, 3.44, 35.06], [-3.73, 1.88, 32.01], [-4.62, 3.44, 30.42], [-3.73, 1.88, 28.83], [-1.93, 1.86, 50.75], [-1.04, 0.29, 49.17], [-1.93, 1.86, 47.59], [-1.05, 0.3, 44.53], [-1.94, 1.86, 42.95], [-1.05, 0.3, 41.37], [-1.95, 1.87, 38.22], [-1.06, 0.3, 36.64], [-1.95, 1.87, 35.06], [-1.05, 0.31, 32.0], [-1.94, 1.88, 30.43], [-1.07, 0.32, 28.84]], "relaxed_positions_A": [[-5.36, 5.68, 6.85], [-7.13, 2.24, 7.06], [-7.12, 4.52, 7.78], [-5.35, 1.3, 7.69], [-5.34, 3.64, 8.37], [-7.13, 0.11, 8.61], [-5.35, 1.51, 9.76], [-7.13, 4.26, 10.02], [-7.13, 0.28, 10.66], [-5.35, 3.38, 10.61], [-5.35, 5.68, 11.24], [-7.13, 2.15, 11.51], [-5.35, 3.57, 12.7], [-7.13, 0.02, 12.98], [-7.13, 2.3, 13.57], [-5.35, 5.43, 13.57], [-5.35, 1.45, 14.16], [-7.13, 4.17, 14.45], [-5.35, 5.59, 15.63], [-7.13, 2.05, 15.91], [-7.13, 4.33, 16.5], [-5.35, 1.2, 16.5], [-5.35, 3.47, 17.1], [-7.13, 6.2, 17.38], [-5.35, 1.36, 18.56], [-7.13, 4.08, 18.84], [-7.13, 0.09, 19.44], [-5.35, 3.22, 19.44], [-5.35, 5.5, 20.03], [-7.13, 1.96, 20.31], [-5.34, 3.38, 21.5], [-7.12, 6.12, 21.77], [-7.13, 2.13, 22.4], [-5.34, 5.25, 22.36], [-5.34, 1.27, 22.99], [-7.12, 4.01, 23.24], [-5.38, 5.42, 24.41], [-7.12, 1.88, 24.65], [-7.15, 4.21, 25.31], [-5.3, 1.05, 25.2], [-5.33, 3.27, 25.91], [-7.24, 6.07, 26.14], [-1.8, 5.68, 6.85], [-3.56, 2.24, 7.06], [-3.55, 4.52, 7.78], [-1.79, 1.3, 7.69], [-1.78, 3.64, 8.37], [-3.57, 0.11, 8.61], [-1.79, 1.51, 9.76], [-3.56, 4.26, 10.02], [-3.56, 0.28, 10.66], [-1.78, 3.38, 10.61], [-1.78, 5.68, 11.24], [-3.56, 2.15, 11.51], [-1.78, 3.57, 12.7], [-3.56, 0.02, 12.98], [-3.56, 2.3, 13.57], [-1.78, 5.43, 13.57], [-1.78, 1.45, 14.16], [-3.56, 4.17, 14.45], [-1.78, 5.59, 15.63], [-3.56, 2.05, 15.91], [-3.56, 4.33, 16.5], [-1.78, 1.2, 16.5], [-1.78, 3.47, 17.1], [-3.56, 6.2, 17.38], [-1.78, 1.36, 18.56], [-3.56, 4.08, 18.84], [-3.56, 0.09, 19.44], [-1.78, 3.22, 19.44], [-1.78, 5.5, 20.03], [-3.56, 1.96, 20.31], [-1.81, 3.38, 21.5], [-3.56, 6.13, 21.77], [-3.55, 2.16, 22.38], [-1.78, 5.25, 22.35], [-1.77, 1.26, 22.99], [-3.58, 4.04, 23.25], [-1.79, 5.41, 24.4], [-3.55, 1.91, 24.6], [-3.56, 4.25, 25.3], [-1.77, 1.03, 25.2], [-1.8, 3.28, 25.91], [-3.57, 6.15, 26.11], [-8.93, 5.68, 6.85], [-10.69, 2.24, 7.06], [-10.68, 4.52, 7.78], [-8.92, 1.3, 7.69], [-8.91, 3.64, 8.37], [-0.01, 0.11, 8.61], [-8.91, 1.51, 9.76], [-10.69, 4.26, 10.02], [-10.69, 0.28, 10.66], [-8.91, 3.38, 10.61], [-8.91, 5.68, 11.24], [-10.69, 2.15, 11.51], [-8.91, 3.57, 12.7], [0.0, 0.02, 12.98], [0.0, 2.3, 13.57], [-8.91, 5.43, 13.57], [-8.91, 1.45, 14.16], [0.0, 4.17, 14.45], [-8.91, 5.59, 15.63], [0.0, 2.05, 15.91], [0.0, 4.33, 16.5], [-8.91, 1.2, 16.5], [-8.91, 3.47, 17.1], [0.0, 6.2, 17.38], [-8.91, 1.36, 18.56], [0.0, 4.08, 18.84], [0.0, 0.09, 19.44], [-8.91, 3.22, 19.44], [-8.91, 5.5, 20.03], [0.0, 1.96, 20.31], [-8.91, 3.37, 21.5], [-10.69, 6.11, 21.76], [-10.68, 2.13, 22.4], [-8.91, 5.25, 22.34], [-8.91, 1.25, 22.99], [-0.02, 4.01, 23.23], [-8.93, 5.38, 24.37], [-10.68, 1.9, 24.64], [-10.69, 4.21, 25.29], [-8.9, 0.96, 25.25], [-8.91, 3.28, 25.94], [-10.67, 6.1, 26.12], [-9.93, 0.3, 50.91], [-9.05, 5.0, 49.33], [-9.93, 0.3, 47.75], [-9.06, 5.01, 44.69], [-9.94, 0.31, 43.11], [-9.06, 5.01, 41.53], [-9.95, 0.31, 38.38], [-9.06, 5.01, 36.8], [-9.95, 0.31, 35.22], [-9.07, 5.01, 32.09], [-9.96, 0.31, 30.5], [-9.07, 5.01, 28.92], [-7.26, 5.0, 50.91], [-6.37, 3.44, 49.33], [-7.26, 5.0, 47.75], [-6.38, 3.44, 44.69], [-7.27, 5.01, 43.11], [-6.38, 3.44, 41.53], [-7.28, 5.01, 38.38], [-6.39, 3.44, 36.8], [-7.28, 5.01, 35.22], [-6.41, 3.45, 32.09], [-7.28, 5.02, 30.51], [-6.4, 3.45, 28.93], [-9.93, 3.44, 50.91], [-9.05, 1.87, 49.33], [-9.93, 3.44, 47.75], [-9.06, 1.87, 44.69], [-9.94, 3.44, 43.11], [-9.06, 1.87, 41.53], [-9.95, 3.45, 38.38], [-9.06, 1.88, 36.8], [-9.95, 3.44, 35.22], [-9.07, 1.87, 32.09], [-9.95, 3.44, 30.51], [-9.07, 1.87, 28.92], [-7.26, 1.87, 50.91], [-6.37, 0.3, 49.33], [-7.26, 1.87, 47.75], [-6.38, 0.31, 44.69], [-7.27, 1.87, 43.11], [-6.38, 0.31, 41.53], [-7.28, 1.88, 38.38], [-6.39, 0.31, 36.8], [-7.28, 1.88, 35.22], [-6.4, 0.31, 32.1], [-7.28, 1.88, 30.51], [-6.38, 0.32, 28.94], [-4.58, 0.3, 50.91], [-3.7, 5.0, 49.33], [-4.58, 0.3, 47.75], [-3.71, 5.01, 44.69], [-4.6, 0.31, 43.11], [-3.71, 5.01, 41.53], [-4.6, 0.31, 38.38], [-3.72, 5.01, 36.8], [-4.6, 0.31, 35.22], [-3.72, 5.0, 32.1], [-4.6, 0.31, 30.52], [-3.73, 4.99, 28.94], [-1.91, 5.0, 50.91], [-1.03, 3.44, 49.33], [-1.91, 5.0, 47.75], [-1.04, 3.44, 44.69], [-1.92, 5.01, 43.11], [-1.04, 3.44, 41.53], [-1.93, 5.01, 38.38], [-1.04, 3.44, 36.8], [-1.93, 5.01, 35.22], [-1.04, 3.45, 32.1], [-1.94, 5.01, 30.51], [-1.04, 3.45, 28.93], [-4.58, 3.44, 50.91], [-3.7, 1.87, 49.33], [-4.58, 3.44, 47.75], [-3.71, 1.87, 44.69], [-4.6, 3.44, 43.11], [-3.71, 1.87, 41.53], [-4.6, 3.45, 38.38], [-3.72, 1.88, 36.8], [-4.6, 3.44, 35.22], [-3.72, 1.88, 32.1], [-4.61, 3.44, 30.52], [-3.72, 1.88, 28.93], [-1.91, 1.87, 50.91], [-1.03, 0.3, 49.33], [-1.91, 1.87, 47.75], [-1.04, 0.31, 44.69], [-1.92, 1.87, 43.11], [-1.04, 0.31, 41.53], [-1.93, 1.88, 38.38], [-1.04, 0.31, 36.8], [-1.93, 1.88, 35.22], [-1.05, 0.31, 32.1], [-1.94, 1.88, 30.52], [-1.07, 0.32, 28.93]], "largest_force_eV_per_A": 0.052}, "run_times": ["structure search with the learned potential PET-MAD and D3 (222 atoms): 500 s on 16 vCPUs (AMD EPYC).", "r²SCAN+rVV10 potentials and edges of a bulk crystal in our DFT code, 2 runs (6 atoms): 4 to 7 s each on 16 vCPUs (AMD EPYC).", "HSE06 band edges of a bulk crystal in our DFT code, 2 runs (6 atoms): 7 to 10 s each on 16 vCPUs (AMD EPYC).", "r²SCAN+rVV10 relaxation of a slab in our DFT code, 3 runs (96 to 222 atoms): 43 to 1,192 s each on 16 vCPUs (AMD EPYC, Intel Xeon).", "r²SCAN+rVV10 single point of a slab in our DFT code, 3 runs (96 to 222 atoms): 45 to 517 s each on 16 vCPUs (AMD EPYC, Intel Xeon)."]}